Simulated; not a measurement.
{"formula": "BaPd2Te4", "space_group": "P2_1/m", "property": "Bader charges", "method": {"name": "r²SCAN+rVV10, with Bader's analysis of the density", "program": "our DFT code", "known_error": "In our tests on over 100 crystals, our DFT code's and VASP's mean charges of an element differed by 0.01 e in the median, and by about 0.3 e at most, in perchlorates, where our DFT code's match a calculation with all the electrons."}, "notes": ["Sites are numbered by element in the order of the structure's list, and are given only where an element's atoms differ by 0.05 e or more.", "A Bader charge is not an oxidation state: in a salt it's usually smaller, and in an alloy it also counts how the atoms share the space.", "Our own script averages the atoms' charges, and gives any maximum of the density on a bond between two like atoms of a non-metal or metalloid to those atoms.", "The values leave out spin–orbit coupling.", "The remaining notes are on the crystal's structure and ground state.", "Without spin–orbit coupling, a narrow gap in r²SCAN+rVV10 of a compound of Sb, Te, Hg or Tl can be too wide as well as too narrow."], "structure": {"cell": {"a": 7.359, "b": 7.658, "c": 8.064, "beta": 108.12}, "sites": [["Ba", "2e", 0.2949, 0.25, 0.4957], ["Pd", "2a", 0, 0, 0], ["Pd", "2e", 0.5146, 0.25, 1.0083], ["Te", "2e", 0.0588, 0.25, 0.8036], ["Te", "2e", 0.7866, 0.25, 0.468], ["Te", "4f", 0.3686, 0.003, 0.1528]], "relaxed_in": "r²SCAN+rVV10", "starting_structure": "a guess, made by putting other elements into another crystal's structure, and relaxing or resizing it with learned potentials"}, "values": {"mean_charges_e": {"Ba": 1.44, "Pd": -0.16, "Te": -0.28}, "charges_of_unlike_sites_e": {"Te1": -0.01, "Te2": -0.68, "Te3": -0.21}, "mean_basin_volumes_Å3": {"Ba": 29.4, "Pd": 23.2, "Te": 35.1}}, "ground_state": {"method": "r²SCAN+rVV10", "program": "our DFT code", "energy_above_hull_meV_per_atom": 81, "magnetic_order": "none"}, "run_times": {"this_property": ["Our DFT code, r²SCAN+rVV10 single point with Bader charges (14 atoms, 90 k-points): 26 s on 16 vCPUs (Intel Xeon)."]}}